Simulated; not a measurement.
{"material": "I-42d CuPN₂(100) on P6₃/mmc Na₃Sb(0001)", "family": "junctions of semiconductors and insulators", "design": {"substrate": "Na3Sb", "film": "CuPN2", "fit": 1}, "method": "One abrupt interface between two stoichiometric slabs in vacuum, at 0 K, with the film strained to the substrate. Indices are on the axes of each space group's standard setting. Each crystal was relaxed beforehand in r²SCAN+rVV10 in VASP. The learned potential PET-MAD ranked its faces and endings, and with D3 chose the arrangement, and but for magnetic metals and some other magnets set the film's thinning and inner displacements and each slab's far face, which DFT holds as they are. r²SCAN+rVV10 in our DFT code (PAW, 480 eV, dipole correction) relaxed up to 6 Å on each side of the interface, and the same atoms of each slab alone, for up to three pairs of endings. The values are those of the pair with the highest work of separation less the cost of its two cuts, which is the potential's less what the bare slabs gain in DFT. That pair's bare film is then compared, by its shape, with a table, made once beforehand, of the substrates that this library's calculations relaxed for the same cut of its face. Here the most like of them lies clearly above the lowest in a cell that tiles this one, of those with no more paired anions. So the film is also started from that lowest slab, strained to fit, and relaxed and run in the same way as the search's. It ends 0.44 J/m² lower, so the work of separation, the film's bare levels and the dipole are that film's. The field that carries the film's band edges to the interface in the joined cell is still fitted with the search's own film. Band edges are those of the unstrained bulk crystals in HSE06, plus any spin–orbit shift, lined up by the atoms' potentials in each slab's middle, and followed to the interface along any field there. The spin–orbit shifts of Na₃Sb and CuPN₂ are from r²SCAN in VASP. A bare slab's levels follow its field only until a band edge reaches the Fermi level, but the dipole follows it all the way, as the joined cell's levels do.", "check_against_measurements": {"summary": "The valence offsets were compared with published measurements on 103 pairs, whatever face was measured, and the conduction offsets on 40, many of them derived from measured gaps. They were 0.91 and 0.93 eV off (root mean square). Half of the valence offsets were within 0.38 eV, but 19 missed by over 1 eV, and the worst by 3.9 eV. Sorted afterwards, those with a face that is said to be made neutral by a partly filled plane, or with a warning of a field, did no better than predicting no change, and those with a gap of over 6 eV were about 1.2 eV off. The work and the dipole are unchecked. About a fifth of the library was added after this comparison: most of its magnets, ordered alloys and semimetals, every crystal of over 24 atoms, and those with Pr, Nd or a noble gas.", "properties": {"valence offset": {"bar": "missed, with a mean error in a change of 0.92 eV, against a bar of 0.35 and 1.76 for predicting no change", "least_change_taken_as_resolved": "0.95 eV"}, "conduction offset": {"bar": "missed, with a mean error in a change of 0.70 eV, against a bar of 0.35 and 1.42 for predicting no change", "least_change_taken_as_resolved": "0.95 eV"}}}, "known_limit": "Our DFT code often warns that a k-mesh, which is shifted off Γ, lacks the crystal's symmetry. For 107 bulk crystals with that warning, the HSE06 gaps were within 0.1 eV of VASP's. Its effect on the slabs is untested.", "warnings": ["Nothing tests how far the two crystals would react in time, or whether this interface could be grown. Other faces, endings or oxygen contents can give very different values."], "caution": "Some of these results are doubtful; see the notes after them.", "substrate": {"formula": "Na3Sb", "space_group": "P6_3/mmc", "lattice_lengths_A": [5.298, 5.298, 9.427], "face": "(0001)", "cells_in_the_ending": 1, "outer_planes_before_relaxing": "Na, NaSb at 1.6 Å", "on_the_relaxed_bare_face": "each element's outermost atom lies at a depth of 0.0 Å for Na and 1.4 Å for Sb", "hse06_gap_eV": 0.89, "r2scan_rvv10_gap_without_spin_orbit_coupling_eV": 0.99, "spin_orbit_coupling_included": true, "bare_ionisation_energy_eV": 3.05, "bare_electron_affinity_eV": 2.16}, "film": {"formula": "CuPN2", "space_group": "I-42d", "lattice_lengths_A": [4.45, 4.45, 7.667], "face": "(100)", "cells_in_the_ending": 1, "outer_planes_before_relaxing": "CuP, N at 0.7 Å, N₂ at 1.1 Å, N at 1.5 Å (the cut goes through a plane of Cu₂P₂, and leaves it partly filled, with CuP)", "on_the_relaxed_bare_face": "each element's outermost atom lies at a depth of 0.0 Å for P, 0.2 Å for N and 0.5 Å for Cu", "note": "The lattice lengths are the unstrained crystal's, and the bare levels the strained film's.", "hse06_gap_eV": 3.29, "r2scan_rvv10_gap_without_spin_orbit_coupling_eV": 2.12, "spin_orbit_coupling_included": true, "bare_ionisation_energy_eV": 6.47, "bare_electron_affinity_eV": 3.18}, "fit": "2 cells of CuPN₂(100) on 3 of Na₃Sb(0001), with [010] along [1-100], in 72.9 Å² and 188 atoms; the film is strained by +3.6% and +3.1% in the plane and −3.4% along its normal", "values": {"valence_offset_eV": -0.73, "conduction_offset_eV": 1.67, "work_of_separation_J_per_m2": null, "shortest_distance_across_A": 2.29, "interface_dipole_eV": 2.6, "alignment": "straddling (type I), with the lower conduction edge in Na₃Sb and the higher valence edge in Na₃Sb"}, "standard_errors": {}, "definitions": {"valence_offset_eV": "The film's valence edge less the substrate's.", "conduction_offset_eV": "The film's conduction edge less the substrate's.", "work_of_separation_J_per_m2": "The energy to part the interface into two relaxed slabs, with the film still strained.", "shortest_distance_across_A": "The shortest distance between an atom of the substrate and one of the film.", "interface_dipole_eV": "How far joining raises the film's levels against the substrate's, from where a common vacuum level puts them."}, "search": ["Na₃Sb ends, before relaxing and in one cell of its face, in Na, NaSb at 1.6 Å", "CuPN₂ ends, before relaxing and in one cell of its face, in CuP, N at 0.7 Å, N₂ at 1.1 Å, N at 1.5 Å (the cut goes through a plane of Cu₂P₂, and leaves it partly filled, with CuP)"], "other_endings": [], "bonding": "shortest distance across 2.29 Å (N–Na, the film's atom first); contacts within 1.17 times their covalent radii and 0.7 Å of both atoms' shortest: N–Na 12.3 per nm² at 2.29–2.62 Å, Cu–Sb 2.7 per nm² at 2.47–2.52 Å, P–Sb 1.4 per nm² at 2.53 Å, Cu–Na 9.6 per nm² at 2.66–3.00 Å, P–Na 2.7 per nm² at 2.88–2.97 Å", "structure": {"cell_A": [[0.0, 9.177, 0.0], [-7.947, -4.588, 0.0], [0.0, 0.0, 53.76]], "symbols": "Na Na Sb Na Na Na Sb Na Na Na Sb Na Na Na Sb Na Na Na Sb Na Na Na Sb Na Na Na Sb Na Na Na Sb Na Na Na Sb Na Na Na Sb Na Na Na Sb Na Na Na Sb Na Na Na Sb Na Na Na Sb Na Na Na Sb Na Cu P N N N N Cu Cu P P N N N N Cu Cu P P N N N N Cu Cu P P N N N N Cu Cu P P N N N N Cu Cu P P N N N N Cu Cu P P N N N N Cu Cu P P N N N N Cu P Cu P N N N N Cu Cu P P N N N N Cu Cu P P N N N N Cu Cu P P N N N N Cu Cu P P N N N N Cu Cu P P N N N N Cu Cu P P N N N N Cu Cu P P N N N N Cu P", "substrate_atoms": 60, "positions_from_the_learned_potential_A": [[-5.29, 3.06, 7.06], [-5.29, 0.0, 8.61], [-2.65, 1.53, 8.45], [-5.3, 3.06, 10.12], [-2.65, 1.53, 11.64], [-5.3, 0.0, 13.21], [-5.3, 3.06, 13.21], [-2.65, 1.53, 14.78], [-5.3, 3.06, 16.36], [-5.3, 0.0, 17.92], [-2.65, 1.53, 17.92], [-5.3, 3.06, 19.49], [-2.65, 1.53, 21.07], [-5.3, 0.0, 22.64], [-5.3, 3.06, 22.64], [-2.7, 1.43, 24.08], [-4.85, 3.34, 25.85], [-5.34, -0.01, 26.75], [-2.83, 1.41, 27.02], [-5.78, 3.49, 29.15], [-7.94, -1.53, 7.06], [-7.94, 4.59, 8.61], [-5.3, -3.06, 8.45], [-7.95, -1.53, 10.12], [-5.3, -3.06, 11.64], [0.0, 0.0, 13.21], [-0.0, 3.06, 13.21], [-5.3, -3.06, 14.78], [-0.0, 3.06, 16.36], [0.0, 0.0, 17.92], [-5.3, -3.06, 17.92], [-0.0, 3.06, 19.49], [-5.3, -3.06, 21.07], [0.0, 0.0, 22.64], [-0.0, 3.06, 22.64], [-5.38, -3.02, 24.14], [-0.27, 3.02, 26.01], [-0.06, 0.06, 27.19], [-5.28, 6.11, 27.14], [-6.4, -1.23, 29.36], [-2.64, 7.65, 7.06], [-2.64, 4.59, 8.61], [-7.95, 1.53, 8.45], [-2.65, 7.65, 10.12], [-0.0, 6.12, 11.64], [-2.65, 4.59, 13.21], [-2.65, 7.65, 13.21], [-0.0, 6.12, 14.78], [-2.65, 7.65, 16.36], [-2.65, 4.59, 17.92], [-0.0, 6.12, 17.92], [-2.65, 7.65, 19.49], [-0.0, 6.12, 21.07], [-2.65, 4.59, 22.64], [-2.65, 7.65, 22.64], [-7.87, 1.55, 24.14], [-2.74, 7.38, 25.85], [-2.13, 3.73, 28.82], [-0.08, 5.96, 27.33], [-2.37, -1.13, 28.94], [-5.79, 3.64, 46.38], [-2.22, -1.06, 46.7], [-1.44, 0.17, 46.08], [-3.31, 2.84, 45.63], [-6.75, -2.44, 45.79], [-4.95, 0.3, 45.17], [-1.95, 1.44, 44.78], [-0.18, 7.97, 45.69], [-5.98, -3.13, 44.59], [-4.07, -0.89, 44.48], [-5.01, 2.56, 43.67], [-7.02, -3.91, 43.54], [-2.97, -0.1, 43.49], [-1.08, 2.51, 43.17], [-6.16, 3.74, 42.48], [-3.92, 1.4, 42.43], [-1.98, -0.89, 42.46], [-0.07, 1.4, 42.5], [-1.02, 0.24, 41.71], [-3.03, 2.96, 41.38], [-7.02, -2.43, 41.38], [-5.02, 0.27, 41.03], [-2.08, 1.41, 40.31], [-0.01, 8.3, 40.31], [-6.0, -3.18, 40.31], [-4.05, -0.88, 40.32], [-5.02, 2.56, 39.6], [-7.0, -3.93, 39.23], [-3.05, -0.13, 39.23], [-1.05, 2.56, 38.88], [-6.06, 3.7, 38.16], [-3.99, 1.42, 38.16], [-2.02, -0.88, 38.17], [-0.08, 1.41, 38.17], [-1.05, 0.27, 37.45], [-3.03, 2.96, 37.08], [-7.02, -2.43, 37.08], [-5.02, 0.27, 36.73], [-2.08, 1.41, 36.01], [-0.01, 8.3, 36.01], [-6.0, -3.18, 36.02], [-4.05, -0.88, 36.02], [-5.02, 2.56, 35.3], [-7.0, -3.93, 34.93], [-3.05, -0.13, 34.93], [-1.07, 2.56, 34.62], [-6.11, 3.69, 33.9], [-3.93, 1.45, 33.84], [-2.04, -0.89, 33.83], [-0.1, 1.42, 33.87], [-1.06, 0.27, 33.16], [-2.99, 2.96, 32.73], [-7.05, -2.4, 32.85], [-5.1, 0.25, 32.64], [-2.07, 1.38, 31.29], [-0.03, 8.4, 31.72], [-5.94, -3.16, 31.87], [-4.08, -0.81, 31.75], [-5.0, 2.56, 31.12], [-6.75, 5.15, 30.73], [-3.31, 0.01, 30.66], [-0.69, 2.54, 30.28], [-3.8, 1.26, 29.32], [-0.18, 1.08, 29.95], [-5.79, -0.95, 46.38], [-2.22, 3.53, 46.7], [-1.44, 4.76, 46.08], [-3.31, -1.75, 45.63], [-6.75, 2.15, 45.79], [-4.95, 4.89, 45.17], [-1.95, 6.02, 44.78], [-0.18, 3.38, 45.69], [-5.98, 1.46, 44.59], [-4.07, 3.7, 44.48], [-5.01, -2.03, 43.67], [-7.02, 0.67, 43.54], [-2.97, 4.49, 43.49], [-1.08, 7.1, 43.17], [-6.16, -0.85, 42.48], [-3.92, 5.98, 42.43], [-1.98, 3.69, 42.46], [-0.07, 5.99, 42.5], [-1.02, 4.83, 41.71], [-3.03, -1.63, 41.38], [-7.02, 2.16, 41.38], [-5.02, 4.85, 41.03], [-2.08, 5.99, 40.31], [-0.01, 3.71, 40.31], [-6.0, 1.41, 40.31], [-4.05, 3.71, 40.32], [-5.02, -2.03, 39.6], [-7.0, 0.66, 39.23], [-3.05, 4.45, 39.23], [-1.05, 7.15, 38.88], [-6.06, -0.89, 38.16], [-3.99, 6.0, 38.16], [-2.02, 3.71, 38.17], [-0.08, 6.0, 38.17], [-1.05, 4.85, 37.45], [-3.03, -1.63, 37.08], [-7.02, 2.16, 37.08], [-5.02, 4.85, 36.73], [-2.08, 5.99, 36.01], [-0.01, 3.71, 36.01], [-6.0, 1.41, 36.02], [-4.05, 3.71, 36.02], [-5.02, -2.03, 35.3], [-7.0, 0.66, 34.93], [-3.05, 4.45, 34.93], [-1.06, 7.14, 34.6], [-6.14, -0.9, 33.91], [-3.9, 6.05, 33.87], [-2.02, 3.7, 33.84], [-0.1, 6.01, 33.86], [-1.03, 4.84, 33.16], [-3.03, -1.63, 32.78], [-7.04, 2.19, 32.81], [-5.02, 4.86, 32.67], [-2.12, 5.86, 30.94], [-0.29, 3.92, 31.52], [-5.93, 1.44, 31.82], [-4.08, 3.78, 31.73], [-5.05, -2.02, 31.13], [-6.75, 0.7, 30.58], [-3.4, 4.56, 30.53], [-0.83, 7.22, 30.44], [-4.39, 5.9, 29.49], [-0.09, 5.96, 29.85]], "relaxed_positions_A": [[-5.29, 3.06, 7.06], [-5.29, 0.0, 8.61], [-2.65, 1.53, 8.45], [-5.3, 3.06, 10.12], [-2.65, 1.53, 11.64], [-5.3, 0.0, 13.21], [-5.3, 3.06, 13.21], [-2.65, 1.53, 14.78], [-5.3, 3.06, 16.36], [-5.3, 0.0, 17.92], [-2.65, 1.53, 17.92], [-5.3, 3.06, 19.49], [-2.65, 1.53, 21.07], [-5.3, 0.0, 22.64], [-5.3, 3.06, 22.64], [-2.68, 1.43, 24.02], [-4.86, 3.32, 25.84], [-5.27, -0.04, 26.67], [-2.75, 1.43, 26.93], [-5.68, 3.5, 29.21], [-7.94, -1.53, 7.06], [-7.94, 4.59, 8.61], [-5.3, -3.06, 8.45], [-7.95, -1.53, 10.12], [-5.3, -3.06, 11.64], [0.0, 0.0, 13.21], [0.0, 3.06, 13.21], [-5.3, -3.06, 14.78], [0.0, 3.06, 16.36], [0.0, 0.0, 17.92], [-5.3, -3.06, 17.92], [0.0, 3.06, 19.49], [-5.3, -3.06, 21.07], [0.0, 0.0, 22.64], [0.0, 3.06, 22.64], [-5.37, -3.0, 24.17], [-0.28, 3.1, 25.94], [0.03, 0.14, 27.23], [-5.12, 6.11, 27.2], [-6.36, -1.17, 29.38], [-2.64, 7.65, 7.06], [-2.64, 4.59, 8.61], [-7.95, 1.53, 8.45], [-2.65, 7.65, 10.12], [0.0, 6.12, 11.64], [-2.65, 4.59, 13.21], [-2.65, 7.65, 13.21], [0.0, 6.12, 14.78], [-2.65, 7.65, 16.36], [-2.65, 4.59, 17.92], [0.0, 6.12, 17.92], [-2.65, 7.65, 19.49], [0.0, 6.12, 21.07], [-2.65, 4.59, 22.64], [-2.65, 7.65, 22.64], [-7.86, 1.55, 24.13], [-2.62, 7.38, 25.82], [-2.16, 3.77, 28.85], [0.08, 6.04, 27.36], [-2.37, -1.21, 28.94], [-5.82, 3.64, 46.49], [-2.25, -1.05, 46.81], [-1.47, 0.18, 46.18], [-3.34, 2.85, 45.74], [-6.77, -2.43, 45.9], [-4.98, 0.31, 45.28], [-1.98, 1.44, 44.88], [-0.2, 7.98, 45.8], [-6.0, -3.12, 44.7], [-4.1, -0.88, 44.59], [-5.04, 2.57, 43.77], [-7.05, -3.9, 43.65], [-3.0, -0.09, 43.6], [-1.11, 2.52, 43.27], [-6.19, 3.75, 42.59], [-3.95, 1.41, 42.53], [-2.01, -0.89, 42.57], [-0.1, 1.41, 42.61], [-1.04, 0.25, 41.81], [-3.06, 2.96, 41.49], [-7.05, -2.42, 41.49], [-5.05, 0.27, 41.13], [-2.11, 1.42, 40.42], [-0.04, 8.31, 40.42], [-6.02, -3.17, 40.42], [-4.08, -0.87, 40.42], [-5.05, 2.57, 39.71], [-7.03, -3.92, 39.34], [-3.07, -0.12, 39.34], [-1.08, 2.57, 38.98], [-6.09, 3.71, 38.27], [-4.01, 1.42, 38.27], [-2.05, -0.87, 38.27], [-0.1, 1.42, 38.27], [-1.08, 0.27, 37.56], [-3.06, 2.96, 37.19], [-7.05, -2.42, 37.19], [-5.05, 0.27, 36.83], [-2.11, 1.42, 36.12], [-0.04, 8.31, 36.12], [-6.02, -3.17, 36.12], [-4.08, -0.87, 36.12], [-5.05, 2.57, 35.41], [-7.03, -3.92, 35.04], [-3.07, -0.12, 35.04], [-1.1, 2.56, 34.7], [-6.17, 3.7, 33.97], [-3.94, 1.45, 33.93], [-2.07, -0.87, 33.93], [-0.12, 1.42, 33.97], [-1.07, 0.27, 33.27], [-3.02, 2.97, 32.83], [-7.07, -2.41, 32.92], [-5.11, 0.26, 32.7], [-2.11, 1.43, 31.2], [-0.17, 8.48, 31.7], [-5.97, -3.17, 31.93], [-4.11, -0.8, 31.81], [-5.07, 2.59, 31.23], [-6.77, 5.17, 30.77], [-3.36, 0.0, 30.69], [-0.7, 2.56, 30.31], [-3.68, 1.09, 29.2], [-0.18, 1.1, 29.94], [-5.82, -0.94, 46.49], [-2.25, 3.54, 46.81], [-1.47, 4.77, 46.18], [-3.34, -1.74, 45.74], [-6.77, 2.16, 45.9], [-4.98, 4.9, 45.28], [-1.98, 6.03, 44.88], [-0.2, 3.39, 45.8], [-6.0, 1.47, 44.7], [-4.1, 3.71, 44.59], [-5.04, -2.02, 43.77], [-7.05, 0.68, 43.65], [-3.0, 4.5, 43.6], [-1.11, 7.11, 43.27], [-6.19, -0.84, 42.59], [-3.95, 5.99, 42.53], [-2.01, 3.7, 42.57], [-0.1, 6.0, 42.61], [-1.04, 4.84, 41.81], [-3.06, -1.62, 41.49], [-7.05, 2.17, 41.49], [-5.05, 4.86, 41.13], [-2.11, 6.0, 40.42], [-0.04, 3.72, 40.42], [-6.02, 1.42, 40.42], [-4.08, 3.71, 40.42], [-5.05, -2.02, 39.71], [-7.03, 0.67, 39.34], [-3.07, 4.46, 39.34], [-1.08, 7.16, 38.98], [-6.09, -0.88, 38.27], [-4.01, 6.01, 38.27], [-2.05, 3.72, 38.27], [-0.1, 6.01, 38.27], [-1.08, 4.86, 37.56], [-3.06, -1.62, 37.19], [-7.05, 2.17, 37.19], [-5.05, 4.86, 36.83], [-2.11, 6.0, 36.12], [-0.04, 3.72, 36.12], [-6.02, 1.42, 36.12], [-4.08, 3.71, 36.12], [-5.05, -2.02, 35.41], [-7.03, 0.67, 35.04], [-3.07, 4.46, 35.04], [-1.1, 7.15, 34.69], [-6.17, -0.88, 33.98], [-3.89, 6.06, 33.94], [-2.06, 3.71, 33.94], [-0.12, 6.01, 33.96], [-1.05, 4.84, 33.25], [-3.06, -1.59, 32.85], [-7.07, 2.17, 32.9], [-5.05, 4.87, 32.75], [-2.1, 5.83, 31.0], [-0.28, 3.8, 31.69], [-5.97, 1.45, 31.89], [-4.12, 3.77, 31.82], [-5.07, -2.02, 31.2], [-6.8, 0.68, 30.67], [-3.42, 4.54, 30.62], [-0.86, 7.21, 30.49], [-4.36, 5.92, 29.6], [-0.09, 5.98, 29.88]], "largest_force_eV_per_A": 0.06}, "notes_on_the_results": {"warnings": ["In the slab of CuPN₂, the elements' potentials have shifted from the bulk's by amounts that differ by 0.27 eV, and their mean places its edges.", "Alone, the slab of CuPN₂ has states deep in its gap, as a face that isn't fully reconstructed does. Its bare levels, the dipole and the work may therefore be far from a real surface's, and so may the line-up where the crystals hardly bond.", "The joined cell has next to no gap in r²SCAN, so the offsets depend on how the states there are filled.", "The joined cell has rearranged, moving an atom of Na in Na₃Sb by 1.8 Å, and another search could end elsewhere.", "The crystals have begun to react or mix, and the values include that. These atoms have lost at least half of their shortest bonds to their own crystal, and are bonded to the other: 1 Cu of CuPN₂ (from N to Sb).", "Alone, the slab of CuPN₂ has rearranged, moving an atom of Cu by 2.7 Å. Its bare levels are that slab's, and the work is measured against it.", "The joined cell is the search's own, and wasn't started again from the lower bare film, so it may not be the lowest. A lower one would have a higher work, and could have another line-up and dipole.", "The comparison with measurements had each search's own bare slabs and joined cell, so it doesn't test a work that is found this way."], "why_null": "Values of work_of_separation_J_per_m2 that aren't known to be sound are left out."}, "run_times": ["structure search with the learned potential PET-MAD and D3 (188 atoms): 628 s on 16 vCPUs (AMD EPYC).", "r²SCAN+rVV10 potentials and edges of a bulk crystal in our DFT code, 2 runs (8 atoms): 6 to 9 s each on 16 vCPUs (AMD EPYC).", "HSE06 band edges of a bulk crystal in our DFT code, 2 runs (8 atoms): 8 to 10 s each on 16 vCPUs (AMD EPYC).", "r²SCAN+rVV10 relaxation of a slab in our DFT code, 3 runs (60 to 188 atoms): 20 to 395 s each on 16 vCPUs (AMD EPYC, Intel Xeon).", "r²SCAN+rVV10 single point of a slab in our DFT code, 3 runs (60 to 188 atoms): 31 to 582 s each on 16 vCPUs (AMD EPYC, Intel Xeon).", "r²SCAN+rVV10 relaxation of the film that starts from the table's slab in our DFT code (128 atoms): 820 s on 16 vCPUs (Intel Xeon).", "r²SCAN+rVV10 single point of the film that starts from the table's slab in our DFT code (128 atoms): 379 s on 16 vCPUs (Intel Xeon).", "HSE06 band edges of Na₃Sb, at listed points and over the zone, in our DFT code (8 atoms): 9 s on 16 vCPUs (AMD EPYC).", "HSE06 band edges of CuPN₂, at listed points and over the zone, in our DFT code (8 atoms): 13 s on 16 vCPUs (AMD EPYC)."]}